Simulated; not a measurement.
{"formula": "Fr4NaHg3F12", "space_group": "Im-3m", "property": "plasma frequency and Fermi velocity", "method": {"name": "r²SCAN", "program": "The DFT code and BoltzTraP2 26.3.1", "known_error": "In our tests on 28 metals, its plasma frequencies missed the measured ones by 13% in the median and were mostly too high, most of all in the magnets Fe and FeSn, at 1.7 and 2.6 times the measured."}, "notes": ["BoltzTraP2 interpolated the bands from 161 irreducible k-points. The sums over the Fermi surface are at 300 K, without spin–orbit coupling. The plasma frequency is Drude's, unscreened. All electrons are taken to have one mean free path λ, which isn't calculated. Correlations that make electrons heavier are left out.", "These are the figures of the magnetic order that is given, and can change much with that order.", "The remaining notes are on the crystal's structure and ground state.", "Nearly all the compounds of Fr from which the hull is built are copies of like elements' compounds, so a missing competing phase is likelier than usual.", "Without a U, r²SCAN can turn an insulating oxide or halide with moments into a metal.", "r²SCAN can give a metal moments that are too large, or that the real one lacks, and can choose the wrong order."], "caution": "The crystal's structure or ground state is in some doubt; see the notes after the results.", "structure": {"cell": {"a": 9.174}, "sites": [["Fr", "8c", 0.25, 0.25, 0.25], ["Na", "2a", 0, 0, 0], ["Hg", "6b", 0, 0.5, 0.5], ["F", "12d", 0.25, 0, 0.5], ["F", "12e", 0.2617, 0, 0]], "relaxed_in": "r²SCAN", "starting_structure": "a guess, made by putting other elements into another crystal's structure, with its cell estimated from like compounds, by learned potentials and a fit to DFT's volumes"}, "values": {"plasma_frequency_eV": 1.25, "rms_fermi_velocity_1e5_m_per_s": 2.03, "resistivity_times_mean_free_path_1e-16_ohm_m2": 68.1, "spin_polarisation_of_current_percent": -100}, "ground_state": {"method": "r²SCAN", "program": "dft", "energy_above_hull_meV_per_atom": 0, "magnetic_order": "ferromagnetic", "kind_of_order_is_decided_in_this_method": false}, "notes_on_the_results": {"notes": ["The mean plasma frequency is 0.03 eV for the majority spin and 1.25 eV for the minority spin, which add in squares. In these sums the two spins have 0.00 and 0.28 states per eV and atom. With one relaxation time, the current's spin polarisation is 100%, in favour of the minority spin.", "The remaining notes are on the crystal's structure and ground state.", "The ground state's Fermi level lies about 0.2 eV below a gap of about 2.5 eV, with 1 hole between them for every 20 atoms. A functional without exact exchange, or a high symmetry, can spread out a carrier that the real crystal traps."]}, "run_times": {"this_property": ["r²SCAN single point with band energies, 7 runs (20 atoms, 7×7×7 k-mesh, spin-polarised): from 48 s (bands at 16 k-points) to 3.9 min (bands at 320 k-points) on 16 vCPUs (Intel Xeon), summing to 14 min.", "BoltzTraP2, band interpolation and Boltzmann transport, 4 runs (20 atoms, 6 bands): from 3 s (16 irreducible k-points) to 3 s (161 irreducible k-points) on 4 vCPUs (Intel Xeon), summing to 12 s.", "Together these used 3.7 vCPU-hours."]}}